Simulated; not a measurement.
{"material": "amorphous Si₆₅La₂₆Ta₉ oxide", "family": "silicate, aluminate and oxynitride glasses", "design": {"Al": 0, "Mg": 0, "Sr": 0, "La": 26, "Y": 0, "Sc": 0, "Ta": 9, "Ti": 0, "nitrogen": 0}, "nominal_atomic_percent": {"Si": 22.3, "La": 8.92, "Ta": 3.09, "O": 65.69}, "method": "One small cell of this glass, which a learned potential quenched from the melt. r²SCAN in the DFT code relaxed the atoms without spin, in a cell whose volume the potential had set, and HSE06 was run on the result. A gap lies between a cell's highest filled and lowest empty levels at Γ, so tail and defect states count. The formation energy is from the elements' crystals and O₂ and N₂ molecules, with no correction. The quench is many orders of magnitude faster than any real melt's, and the glass has no hydrogen or pores, so a deposited film may be denser or lighter. This composition may crystallise or unmix when it is really melted.", "check_against_measurements": "None of these values has been checked against measurements.", "atoms_in_the_cell": {"La": 7, "O": 54, "Si": 18, "Ta": 3}, "shows_crystalline_order": false, "formation_energy_ev_per_atom": -3.137, "r2scan_gap_ev": 4.146, "hse06_gap_ev": 5.334, "relaxation": {"converged": true, "steps": 12, "energy_change_ev": -0.14, "largest_force_left_ev_per_angstrom": 0.033}, "structure_from_the_learned_potential": {"cubic_cell_side_angstrom": 10.714, "positions_angstrom": {"La": [[5.296, 5.073, 10.254], [6.856, 9.988, 7.289], [8.368, 1.793, 4.541], [9.834, 7.413, 6.622], [10.246, 9.143, 2.562], [1.12, 6.57, 10.292], [2.28, 1.947, 1.366]], "O": [[0.681, 0.196, 0.969], [0.208, 0.087, 9.016], [2.8, 2.061, 8.945], [6.612, 6.954, 10.028], [7.461, 5.584, 6.255], [4.072, 0.098, 4.122], [1.111, 2.502, 3.096], [1.33, 3.426, 10.639], [10.346, 7.27, 4.269], [5.921, 2.132, 3.193], [0.51, 9.669, 6.582], [0.994, 8.32, 8.82], [2.317, 4.311, 6.201], [10.319, 3.355, 5.626], [9.906, 10.589, 4.453], [6.033, 4.379, 8.245], [5.232, 6.793, 5.523], [5.173, 0.64, 1.087], [9.309, 6.421, 10.693], [6.815, 9.749, 10.173], [7.605, 8.144, 5.856], [7.137, 6.537, 3.801], [9.578, 9.357, 0.199], [4.367, 9.085, 0.243], [9.114, 3.793, 0.46], [1.141, 5.036, 3.896], [8.504, 3.706, 7.544], [6.411, 3.131, 5.806], [3.439, 2.722, 4.504], [7.271, 5.459, 1.436], [8.826, 1.752, 2.319], [5.359, 7.177, 1.94], [3.298, 8.682, 2.586], [9.638, 5.335, 2.494], [6.531, 0.502, 5.319], [3.294, 6.744, 0.478], [2.601, 10.346, 8.002], [9.176, 1.271, 10.474], [0.644, 5.987, 7.521], [2.447, 4.683, 8.751], [1.262, 1.372, 5.606], [0.336, 2.987, 8.166], [7.893, 8.04, 1.697], [3.308, 8.499, 5.275], [3.219, 6.677, 7.195], [1.563, 9.92, 4.073], [5.035, 8.703, 7.314], [9.183, 1.326, 6.812], [4.848, 0.359, 9.174], [4.46, 3.172, 1.107], [6.933, 2.529, 0.658], [8.556, 8.404, 8.475], [0.733, 7.072, 1.964], [4.34, 1.285, 6.816]], "Si": [[8.555, 2.304, 0.849], [5.64, 2.153, 1.583], [4.199, 7.71, 6.387], [0.613, 10.673, 5.242], [3.161, 9.48, 4.01], [1.105, 9.764, 8.152], [2.147, 5.461, 7.289], [0.184, 6.133, 3.209], [8.882, 5.257, 1.066], [5.332, 10.307, 10.548], [7.006, 4.144, 6.981], [9.797, 2.788, 7.112], [1.648, 3.24, 9.084], [10.278, 0.074, 10.501], [6.911, 6.873, 2.257], [6.832, 6.806, 5.369], [3.619, 0.854, 8.189], [4.032, 7.912, 1.332]], "Ta": [[8.012, 8.125, 10.24], [1.456, 3.252, 4.783], [4.951, 1.678, 4.975]]}}, "structure_relaxed_by_dft": {"cubic_cell_side_angstrom": 10.714, "positions_angstrom": {"La": [[5.267, 5.074, 10.216], [6.861, 9.987, 7.222], [8.414, 1.839, 4.528], [9.854, 7.438, 6.603], [10.221, 9.133, 2.56], [1.098, 6.612, 10.289], [2.312, 1.905, 1.541]], "O": [[0.693, 0.178, 1.025], [0.289, 0.125, 9.064], [2.832, 2.099, 8.77], [6.594, 6.988, 10.011], [7.474, 5.529, 6.193], [4.088, 0.058, 4.153], [0.996, 2.534, 3.145], [1.4, 3.226, 10.667], [10.305, 7.252, 4.258], [5.878, 2.127, 3.154], [0.507, 9.681, 6.607], [0.992, 8.344, 8.827], [2.322, 4.296, 6.25], [10.34, 3.353, 5.667], [9.916, 10.576, 4.466], [6.018, 4.398, 8.225], [5.223, 6.735, 5.576], [5.175, 0.657, 1.07], [9.295, 6.462, 10.694], [6.803, 9.769, 10.178], [7.587, 8.107, 5.872], [7.109, 6.57, 3.794], [9.573, 9.387, 0.18], [4.355, 9.106, 0.248], [9.106, 3.834, 0.426], [1.137, 5.046, 3.925], [8.467, 3.654, 7.521], [6.346, 3.108, 5.817], [3.408, 2.679, 4.475], [7.256, 5.486, 1.425], [8.852, 1.817, 2.31], [5.342, 7.2, 1.932], [3.304, 8.696, 2.599], [9.646, 5.351, 2.47], [6.581, 0.505, 5.257], [3.266, 6.788, 0.478], [2.629, 10.322, 7.977], [9.227, 1.298, 10.476], [0.637, 6.007, 7.493], [2.37, 4.703, 8.821], [1.285, 1.367, 5.625], [0.307, 2.992, 8.212], [7.875, 8.058, 1.693], [3.301, 8.437, 5.283], [3.222, 6.668, 7.266], [1.568, 9.91, 4.1], [5.032, 8.709, 7.3], [9.202, 1.301, 6.813], [4.827, 0.377, 9.18], [4.499, 3.199, 1.056], [6.96, 2.508, 0.627], [8.551, 8.416, 8.474], [0.739, 7.087, 1.971], [4.407, 1.206, 6.765]], "Si": [[8.586, 2.334, 0.833], [5.653, 2.173, 1.537], [4.198, 7.677, 6.414], [0.615, 10.679, 5.258], [3.159, 9.455, 4.044], [1.123, 9.787, 8.163], [2.137, 5.451, 7.32], [0.188, 6.134, 3.207], [8.864, 5.291, 1.058], [5.317, 10.324, 10.541], [6.988, 4.123, 6.961], [9.795, 2.761, 7.136], [1.656, 3.188, 9.092], [10.318, 0.092, 10.535], [6.891, 6.895, 2.249], [6.816, 6.775, 5.37], [3.644, 0.847, 8.134], [4.02, 7.937, 1.334]], "Ta": [[7.991, 8.154, 10.233], [1.47, 3.238, 4.805], [4.994, 1.663, 4.938]]}}, "run_times": ["a learned potential's quench at 7 K/ps in LAMMPS, 4 melts to a run, 4 runs (399 to 400 atoms): 3,709 to 4,200 s each on 4 vCPUs (AMD EPYC).", "a learned potential's quench of 6 small cells in LAMMPS (82 atoms): 205 s on 4 vCPUs (AMD EPYC).", "r²SCAN relaxation, 6 runs (81 to 82 atoms): 50 to 122 s each on 16 vCPUs (AMD EPYC, Intel Xeon).", "r²SCAN single point, 6 runs (81 to 82 atoms): 7 to 18 s each on 16 vCPUs (AMD EPYC, Intel Xeon).", "HSE06 single point, 6 runs (81 to 82 atoms): 15 to 77 s each on 16 vCPUs (AMD EPYC, Intel Xeon)."]}